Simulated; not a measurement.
{"reaction": "CuCl + AlI3 → CuI + AlClI2", "what": "Exchange of ligands in the gas: Cl on Cu changes places with I on the Al of AlI3.", "about": "One reaction of two uncharged molecules in the gas. The first is a precursor for atomic layer or chemical vapour deposition, a fragment of one or the product of its earlier exchanges, and the other a co-reactant, etchant, by-product or radical that it may meet. Such reactions run where doses overlap, and are only analogues of those on a surface. The reaction was listed by rule, so the same pair may react faster in another way, and its molecules may never have been made. Each is taken as a monomer, though some, such as BH3 and many of Al's, dimerise. Formulas show which atoms are joined, and no multiple bonds.", "method": {"program": "PySCF 2.15.1, in Gaussian basis sets with density fitting. Elements beyond Kr have scalar-relativistic core potentials, and lighter ones no relativity.", "search": "The learned potential OrbMol-v2 searched each molecule's shapes, conformers and spins. It sought the path from random guesses with the bonds half made, and by drawing the free molecules together, and followed each saddle down on both sides. Isomers of one complex are taken to interconvert freely.", "structures": "The lowest few forms of each molecule and the lowest path's saddles were relaxed in ωB97X-D3(BJ), in def2-TZVP with def2-SVP on C and H. So were that path's intermediates, and the reactants' complex and the deepest one where the potential binds them by over 34 kJ/mol, in one whole spin. That functional also gave the harmonic vibrations (by finite differences), the dipoles, the Mayer bond orders and the Hirshfeld charges, whose free atoms are spherical, spin-restricted Hartree–Fock ones.", "energies": "Single points on those structures in def2-TZVPD, with no counterpoise correction. ωB97M-V is the main method, and each molecule has the spin that is lowest in it. Open shells are unrestricted, and so is a singlet saddle, pair's complex or molecule with a partly filled d shell, where ωB97X-D3(BJ) finds that lower. Those states were tested for stability only in that functional, from which the others start. The d⁰ molecules of Cr, Ru and Os were tested too, unless a doubt says otherwise, but are taken as open shells only where all four functionals prefer that by 8 kJ/mol or more, since exact exchange favours it. Other singlet molecules are restricted and untested. r²SCAN has no exact exchange, and usually puts barriers too low. Spin–orbit coupling is left out, but for the levels of free O, OH and halogen atoms, which are from separate first-order PBE0 runs in our DFT code.", "CCSD(T)": "On restricted Hartree–Fock orbitals with a frozen core, in def2-TZVPP, plus MP2's change on going to def2-QZVPP. It isn't extrapolated to a complete basis. Transition metals' outer s and p shells, and the d shells of Ga to Br and In to I, are correlated in these valence bases with no counterpoise correction, which overbinds their saddles and complexes (by up to 26 kJ/mol, or 39%, in a few tests in MP2).", "thermal_terms": "Ideal gases at 1 bar, of rigid rotors with unscaled harmonic vibrations, each in one conformer. The entropy of modes under about 100 cm⁻¹ is damped by Grimme's formula. All the methods share these terms.", "rates": "Transition-state theory from the free reactants over each saddle, with Eckart's tunnelling. That is in series with their meeting, as hard spheres 5 Å across, and with the products' parting, by detailed balance with such a meeting (or for a single product, with its falling apart at kT/h). They're forward rates, in the limit of high pressure, with any complex in a steady state. An error of 10 kJ/mol changes one eightfold at 300 °C. The shared entropies' error can be tenfold too, and isn't in the spread."}, "known_errors": ["Against measurements on small molecules, ωB97M-V missed three of our five marks. Its reaction enthalpies are off by 7 kJ/mol on average (8%) in 27 cases with no transition metal, which passed, and by 20 (24%) in 14 with one, which missed. Its 16 rates of abstraction are off threefold on average, which passed. Its 12 other rates are off twentyfold, and their changes between like cases by 106%, which missed. The worst are its only two of transition metals: Ti(NMe2)4 with NH3 is ten million times too slow, for no known reason, and Fe(CO)4 with H2, which changes spin, 20,000 times too fast. Its 20 activation energies are off by 7 kJ/mol (42%), which missed. In that order CCSD(T), which lacks that Ti case, is off by 6%, 16%, elevenfold, eightfold and 21%. Four more cases have no calculated rate. Nearly all the rates are of silanes and germanes, and none is of Mo, W, Ru, Rh or Ir, nor of an exchange between centres, a silylation, an addition to an oxo or a transfer of O.", "In 47 random cases with a rate, most of them small, a separate search from other random starts gave one over ten times higher in 1 (2%), by 300,000 times, and over ten times lower in 2.", "DFT refines only the potential's lowest saddle for a stage, unless that fails. "], "molecules": {"CuCl": {"spin": "singlet", "reacting_bonds": ["Cu–Cl 2.08 Å, order 0.94"], "charges_e": ["Cu +0.42"], "dipole_D": 5.57, "symmetry_number": 1}, "AlI3": {"spin": "singlet", "reacting_bonds": ["Al–I 2.43 Å, order 1.29"], "charges_e": ["Al +0.35"], "dipole_D": 0.01, "symmetry_number": 6}, "CuI": {"spin": "singlet", "reacting_bonds": ["Cu–I 2.37 Å, order 1.04"], "charges_e": ["Cu +0.36"], "dipole_D": 5.15, "symmetry_number": 1}, "AlClI2": {"spin": "singlet", "reacting_bonds": ["Al–Cl 2.07 Å, order 1.26"], "charges_e": ["Al +0.41"], "dipole_D": 0.55, "symmetry_number": 2}}, "reaction_enthalpy_at_298_K_kJ_mol": {"ωB97M-V": -53.0, "PW6B95-D3(BJ)": -53.2, "PBE0-D3(BJ)": -51.4, "r²SCAN-D4": -53.4, "CCSD(T)": -50.6, "range": "2.8 kJ/mol, 5% of their mean size", "signs": "agree"}, "of_which_zero_point_kJ_mol": 0.8, "reaction_entropy_at_298_K_J_mol_K": 11.3, "ωB97M-V_reaction_free_energy_at_1_bar_kJ_mol": {"100 °C": -57.5, "200 °C": -58.9, "300 °C": -60.4, "400 °C": -62.0}, "paths": [{"whole_spin": "singlet", "tries": 64, "path": "The lowest found. A lower one may exist.", "stages": [{"no_barrier": "On the potential the free reactants can fall together into the products' complex with no barrier. ωB97X-D3(BJ) single points at 23 places on that approach, from +0 to -283 kJ/mol over those molecules in their lowest spins, show none over 4 kJ/mol, though one between two of them wouldn't show, and that functional and basis tend to bind more than ωB97M-V does."}], "lowest_complexes_found": [{"what": "the products' complex", "enthalpy_over_the_free_reactants_at_298_K_kJ_mol": {"ωB97M-V": -221.2, "PW6B95-D3(BJ)": -230.4, "PBE0-D3(BJ)": -229.1, "r²SCAN-D4": -235.5, "range": "14.3 kJ/mol, 6% of their mean size", "signs": "agree"}, "entropy_at_298_K_J_mol_K": -147.3, "parting": ["Cu–Cl 4.12 Å, order 0.00", "Al–I 2.64 Å, order 0.67"], "forming": ["Cu–I 2.45 Å, order 0.76", "Al–Cl 2.09 Å, order 1.21"], "other_bonds_between_the_two": ["Cu–Al 2.67 Å, order 0.16", "Cu–I 2.45 Å, order 0.76"], "charge_on_the_first_reactants_atoms_e": 0.09}]}], "rates": {"no_saddle": "The methods enter only by the reaction's free energy, so their agreement says nothing of the rate's error.", "°C": [100, 200, 300, 400], "log10_rate_constant_cm3_per_molecule_and_s": {"hard spheres": [-9.6, -9.6, -9.5, -9.5]}, "ωB97M-V_log10_chance_per_collision": [0.0, 0.0, 0.0, 0.0], "ωB97M-V_limited_at_300_°C_by": "the reactants' meeting, so this is only a ceiling, and the need to line up can make the real rate far lower"}, "doubts": ["Some of these results are doubtful; see the notes after them."], "notes_on_the_results": {"doubts": ["At 100 °C and 1 bar a complex's free energy in ωB97M-V is 108 kJ/mol under both the free reactants' and the products'. So once collisions have cooled it the pair can be held there, and the products may come far more slowly than this rate, which counts only free reactants."]}, "run_times": ["search over shapes, conformers and spins, with the learned potential OrbMol-v2, 4 runs (2 to 4 atoms): 8 to 14 s each on 4 vCPUs (AMD EPYC).", "ωB97X-D3(BJ) relaxations and vibrations, and single points in four functionals, in PySCF, 2 runs (2 atoms): 22 to 67 s each on 16 vCPUs (AMD EPYC).", "ωB97X-D3(BJ) relaxations and vibrations, and single points in four functionals, in PySCF, 2 runs (4 atoms): 91 to 127 s each on 8 vCPUs (AMD EPYC).", "search for a reaction's path, with the learned potential OrbMol-v2 (6 atoms): 86 s on 16 vCPUs (AMD EPYC).", "ωB97X-D3(BJ) single points along a path, in PySCF (6 atoms): 640 s on 8 vCPUs (Intel Xeon).", "ωB97X-D3(BJ) relaxation of a complex, its vibrations, and single points in four functionals, in PySCF (6 atoms): 771 s on 8 vCPUs (AMD EPYC).", "CCSD(T) in a triple-zeta basis, and MP2 in that and a quadruple-zeta one, in PySCF, 2 runs (2 atoms): 59 to 81 s each on 4 vCPUs (AMD EPYC).", "CCSD(T) in a triple-zeta basis, and MP2 in that and a quadruple-zeta one, in PySCF, 2 runs (4 atoms): 207 to 289 s each on 8 vCPUs (AMD EPYC)."]}